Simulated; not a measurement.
{"material": "I-42d SiO₂(110) on Pnma LaBO₃(101)", "family": "junctions of semiconductors and insulators", "design": {"substrate": "LaBO3", "film": "SiO2 I-42d", "fit": 1}, "method": "One abrupt interface between two stoichiometric slabs in vacuum, at 0 K, with the film strained to the substrate. Indices are on the axes of each space group's standard setting. Each crystal was relaxed beforehand in r²SCAN+rVV10 in VASP. The learned potential PET-MAD ranked its faces and endings, and with D3 chose the arrangement, and but for magnetic metals and some other magnets set the film's thinning and inner displacements and each slab's far face, which DFT holds as they are. r²SCAN+rVV10 in our DFT code (PAW, 480 eV, dipole correction) relaxed up to 6 Å on each side of the interface, and the same atoms of each slab alone, for up to three pairs of endings. The values are those of the pair with the highest work of separation less the cost of its two cuts, which is the potential's less what the bare slabs gain in DFT. That pair's bare film is then compared, by its shape, with a table, made once beforehand, of the substrates that this library's calculations relaxed for the same cut of its face. Here the most like of them lies clearly above the lowest in a cell that tiles this one, of those with no more paired anions. So the film is also started from that lowest slab, strained to fit, and relaxed and run in the same way as the search's. It ends 1.07 J/m² lower, so the work of separation, the film's bare levels and the dipole are that film's. The field that carries the film's band edges to the interface in the joined cell is still fitted with the search's own film. Band edges are those of the unstrained bulk crystals in HSE06, plus any spin–orbit shift, lined up by the atoms' potentials in each slab's middle, and followed to the interface along any field there. The spin–orbit shifts of LaBO₃ are from r²SCAN in VASP.", "check_against_measurements": {"summary": "The valence offsets were compared with published measurements on 103 pairs, whatever face was measured, and the conduction offsets on 40, many of them derived from measured gaps. They were 0.91 and 0.93 eV off (root mean square). Half of the valence offsets were within 0.38 eV, but 19 missed by over 1 eV, and the worst by 3.9 eV. Sorted afterwards, those with a face that is said to be made neutral by a partly filled plane, or with a warning of a field, did no better than predicting no change, and those with a gap of over 6 eV were about 1.2 eV off. The work and the dipole are unchecked. About a fifth of the library was added after this comparison: most of its magnets, ordered alloys and semimetals, every crystal of over 24 atoms, and those with Pr, Nd or a noble gas.", "properties": {"valence offset": {"bar": "missed, with a mean error in a change of 0.92 eV, against a bar of 0.35 and 1.76 for predicting no change", "least_change_taken_as_resolved": "0.95 eV"}, "conduction offset": {"bar": "missed, with a mean error in a change of 0.70 eV, against a bar of 0.35 and 1.42 for predicting no change", "least_change_taken_as_resolved": "0.95 eV"}}}, "known_limit": "Our DFT code often warns that a k-mesh, which is shifted off Γ, lacks the crystal's symmetry. For 107 bulk crystals with that warning, the HSE06 gaps were within 0.1 eV of VASP's. Its effect on the slabs is untested.", "warnings": ["Nothing tests how far the two crystals would react in time, or whether this interface could be grown. Other faces, endings or oxygen contents can give very different values."], "caution": "Some of these results are doubtful; see the notes after them.", "substrate": {"formula": "LaBO3", "space_group": "Pnma", "lattice_lengths_A": [5.806, 5.108, 8.235], "face": "(101)", "cells_in_the_ending": 1, "outer_planes_before_relaxing": "O₂, LaB at 0.4 Å, LaO₂ at 0.9 Å, BO at 1.2 Å", "on_the_relaxed_bare_face": "each element's outermost atom lies at a depth of 0.0 Å for O, 0.3 Å for B and 0.5 Å for La", "hse06_gap_eV": 6.73, "r2scan_rvv10_gap_without_spin_orbit_coupling_eV": 5.33, "spin_orbit_coupling_included": true, "bare_ionisation_energy_eV": 6.79, "bare_electron_affinity_eV": 0.05}, "film": {"formula": "SiO2", "space_group": "I-42d", "lattice_lengths_A": [4.886, 4.886, 7.298], "face": "(110)", "cells_in_the_ending": 1, "outer_planes_before_relaxing": "O, Si at 0.5 Å, O at 1.0 Å, O at 1.7 Å", "on_the_relaxed_bare_face": "each element's outermost atom lies at a depth of 0.0 Å for O and 1.1 Å for Si", "note": "The lattice lengths are the unstrained crystal's, and the bare levels the strained film's.", "hse06_gap_eV": 7.83, "r2scan_rvv10_gap_without_spin_orbit_coupling_eV": 6.53, "spin_orbit_coupling_included": false, "bare_ionisation_energy_eV": 9.76, "bare_electron_affinity_eV": 1.94}, "fit": "2 cells of SiO₂(110) on 1 of LaBO₃(101), with [1-11] along [010], in 51.5 Å² and 146 atoms; the film is strained by +3.9% and −1.8% in the plane and +0.0% along its normal", "values": {"valence_offset_eV": -0.53, "conduction_offset_eV": 0.57, "work_of_separation_J_per_m2": 0.92, "shortest_distance_across_A": 1.68, "interface_dipole_eV": 2.45, "alignment": "straddling (type I), with the lower conduction edge in LaBO₃ and the higher valence edge in LaBO₃"}, "standard_errors": {}, "definitions": {"valence_offset_eV": "The film's valence edge less the substrate's.", "conduction_offset_eV": "The film's conduction edge less the substrate's.", "work_of_separation_J_per_m2": "The energy to part the interface into two relaxed slabs, with the film still strained.", "shortest_distance_across_A": "The shortest distance between an atom of the substrate and one of the film.", "interface_dipole_eV": "How far joining raises the film's levels against the substrate's, from where a common vacuum level puts them."}, "search": ["the learned potential PET-MAD, with D3's dispersion, relaxed 32 placings, and has a work of separation of 1.89 J/m² for this one, against its own bare slabs", "LaBO₃ ends, before relaxing and in one cell of its face, in O₂, LaB at 0.4 Å, LaO₂ at 0.9 Å, BO at 1.2 Å", "SiO₂ ends, before relaxing and in one cell of its face, in O, Si at 0.5 Å, O at 1.0 Å, O at 1.7 Å"], "other_endings": [], "bonding": "shortest distance across 1.68 Å (Si–O, the film's atom first); contacts within 1.17 times their covalent radii and 0.7 Å of both atoms' shortest: Si–O 3.9 per nm² at 1.68–1.69 Å, O–La 3.9 per nm² at 2.26–2.31 Å", "structure": {"cell_A": [[5.108, 0.0, 0.0], [0.0, 10.076, 0.0], [0.0, 0.0, 50.4]], "symbols": "O O La B O O La O B O O B O La O O B La O O O O La B O O La O B O O B O La O O B La O O O O La B O O La O B O O B O La O O B La O O O O La B O O La O B O O B O La O O B La O O O Si O O Si O O Si O O Si O O Si O O Si O O Si O O Si O O Si O O Si O O Si O O Si O O Si O O Si O O Si O O Si O O Si O O Si O O Si O O Si O O Si O O Si O", "substrate_atoms": 80, "positions_from_the_learned_potential_A": [[5.05, 9.9, 6.55], [2.61, 9.91, 6.56], [1.27, 1.94, 7.02], [3.83, 0.33, 6.9], [0.1, 4.09, 7.36], [2.45, 4.07, 7.39], [1.28, 8.26, 7.67], [3.84, 1.51, 7.65], [1.27, 4.73, 7.62], [3.83, 7.54, 8.23], [1.28, 5.94, 8.29], [3.83, 8.57, 9.13], [1.28, 1.77, 9.31], [3.83, 5.21, 9.05], [5.02, 9.14, 9.53], [2.65, 9.14, 9.54], [1.28, 2.99, 9.98], [3.83, 1.37, 10.07], [0.09, 3.54, 10.38], [2.46, 3.53, 10.39], [5.02, 6.49, 11.2], [2.64, 6.49, 11.2], [1.28, 8.62, 11.56], [3.83, 7.04, 11.63], [0.09, 0.85, 12.05], [2.46, 0.85, 12.05], [1.28, 4.75, 12.35], [3.83, 8.2, 12.35], [1.28, 1.44, 12.43], [3.83, 4.14, 13.04], [1.28, 2.51, 13.29], [3.83, 5.21, 13.9], [1.28, 8.52, 13.98], [3.83, 1.9, 13.98], [5.02, 5.8, 14.28], [2.64, 5.8, 14.28], [1.28, 9.69, 14.7], [3.83, 8.07, 14.78], [0.09, 0.17, 15.12], [2.46, 0.17, 15.12], [5.02, 3.14, 15.96], [2.64, 3.14, 15.96], [1.28, 5.31, 16.29], [3.83, 3.69, 16.38], [0.09, 7.59, 16.79], [2.46, 7.59, 16.79], [1.28, 1.41, 17.09], [3.83, 4.86, 17.1], [1.28, 8.17, 17.18], [3.83, 0.8, 17.79], [1.28, 9.24, 18.03], [3.83, 1.87, 18.64], [1.28, 5.18, 18.72], [3.83, 8.63, 18.73], [5.02, 2.45, 19.03], [2.64, 2.45, 19.03], [1.27, 6.34, 19.45], [3.83, 4.73, 19.52], [0.09, 6.89, 19.88], [2.45, 6.9, 19.88], [5.0, 9.85, 20.84], [2.64, 9.83, 20.65], [1.26, 1.94, 21.03], [3.78, 0.32, 21.17], [0.07, 4.21, 21.59], [2.42, 4.25, 21.4], [1.34, 8.14, 21.91], [3.71, 1.5, 21.86], [1.26, 4.82, 21.89], [3.87, 7.52, 22.52], [1.31, 5.89, 22.74], [3.84, 8.39, 23.59], [1.04, 1.64, 23.42], [3.78, 5.28, 23.38], [4.98, 8.4, 24.4], [2.8, 9.23, 23.71], [1.17, 2.83, 24.06], [3.59, 1.34, 24.34], [5.1, 3.34, 24.64], [2.35, 3.45, 24.18], [0.57, 0.95, 43.85], [1.81, 1.2, 43.03], [2.57, 2.59, 42.77], [2.56, 0.12, 42.1], [2.39, 8.69, 41.56], [0.91, 3.37, 40.97], [3.47, 3.43, 40.39], [4.95, 8.7, 39.8], [0.07, 0.15, 39.3], [0.05, 2.66, 38.56], [4.92, 1.15, 38.06], [3.41, 0.88, 37.54], [0.86, 0.88, 36.86], [2.36, 1.15, 36.34], [2.61, 2.66, 35.84], [2.61, 0.14, 35.1], [2.36, 8.7, 34.61], [0.86, 3.4, 34.09], [3.41, 3.4, 33.4], [4.92, 8.7, 32.89], [0.06, 0.14, 32.39], [0.05, 2.66, 31.65], [4.92, 1.15, 31.15], [3.42, 0.94, 30.58], [0.85, 0.78, 29.97], [2.32, 1.12, 29.4], [2.32, 2.65, 28.91], [2.64, 0.15, 28.15], [2.66, 8.69, 27.61], [1.01, 3.91, 26.99], [3.6, 3.26, 26.72], [0.09, 9.0, 25.97], [5.02, 0.5, 25.87], [0.57, 5.98, 43.85], [1.81, 6.24, 43.03], [2.57, 7.63, 42.77], [2.56, 5.16, 42.1], [2.39, 3.65, 41.56], [0.91, 8.4, 40.97], [3.47, 8.47, 40.39], [4.95, 3.67, 39.8], [0.07, 5.18, 39.3], [0.05, 7.7, 38.56], [4.92, 6.18, 38.06], [3.41, 5.92, 37.54], [0.86, 5.92, 36.86], [2.36, 6.18, 36.34], [2.61, 7.7, 35.84], [2.61, 5.18, 35.1], [2.36, 3.67, 34.61], [0.86, 8.44, 34.09], [3.41, 8.44, 33.4], [4.92, 3.66, 32.89], [0.06, 5.18, 32.39], [0.05, 7.7, 31.65], [4.92, 6.18, 31.15], [3.38, 6.05, 30.69], [0.84, 5.87, 29.94], [2.35, 6.22, 29.46], [2.4, 7.72, 28.87], [2.82, 5.18, 28.32], [2.42, 3.74, 27.74], [1.54, 8.51, 26.46], [4.09, 8.35, 26.95], [4.82, 4.15, 26.1], [4.36, 5.57, 25.59]], "relaxed_positions_A": [[5.05, 9.9, 6.55], [2.61, 9.91, 6.56], [1.27, 1.94, 7.02], [3.83, 0.33, 6.9], [0.1, 4.09, 7.36], [2.45, 4.07, 7.39], [1.28, 8.26, 7.67], [3.84, 1.51, 7.65], [1.27, 4.73, 7.62], [3.83, 7.54, 8.23], [1.28, 5.94, 8.29], [3.83, 8.57, 9.13], [1.28, 1.77, 9.31], [3.83, 5.21, 9.05], [5.02, 9.14, 9.53], [2.65, 9.14, 9.54], [1.28, 2.99, 9.98], [3.83, 1.37, 10.07], [0.09, 3.54, 10.38], [2.46, 3.53, 10.39], [5.02, 6.49, 11.2], [2.64, 6.49, 11.2], [1.28, 8.62, 11.56], [3.83, 7.04, 11.63], [0.09, 0.85, 12.05], [2.46, 0.85, 12.05], [1.28, 4.75, 12.35], [3.83, 8.2, 12.35], [1.28, 1.44, 12.43], [3.83, 4.14, 13.04], [1.28, 2.51, 13.29], [3.83, 5.21, 13.9], [1.28, 8.52, 13.98], [3.83, 1.9, 13.98], [5.02, 5.8, 14.28], [2.64, 5.8, 14.28], [1.28, 9.69, 14.7], [3.83, 8.07, 14.78], [0.09, 0.17, 15.12], [2.46, 0.17, 15.12], [5.02, 3.14, 15.96], [2.64, 3.14, 15.96], [1.28, 5.31, 16.29], [3.83, 3.69, 16.38], [0.09, 7.59, 16.79], [2.46, 7.59, 16.79], [1.28, 1.41, 17.09], [3.83, 4.86, 17.1], [1.28, 8.17, 17.18], [3.83, 0.8, 17.79], [1.28, 9.24, 18.03], [3.83, 1.87, 18.64], [1.28, 5.18, 18.72], [3.83, 8.63, 18.73], [5.02, 2.45, 19.03], [2.64, 2.45, 19.03], [1.27, 6.34, 19.46], [3.83, 4.73, 19.52], [0.09, 6.89, 19.88], [2.45, 6.9, 19.88], [5.01, 9.84, 20.86], [2.64, 9.83, 20.66], [1.26, 1.94, 21.02], [3.79, 0.32, 21.17], [0.06, 4.2, 21.6], [2.42, 4.25, 21.43], [1.34, 8.13, 21.9], [3.72, 1.51, 21.84], [1.26, 4.8, 21.9], [3.85, 7.52, 22.54], [1.3, 5.87, 22.76], [3.83, 8.4, 23.59], [1.06, 1.65, 23.43], [3.79, 5.28, 23.4], [4.97, 8.43, 24.39], [2.78, 9.24, 23.71], [1.2, 2.83, 24.1], [3.64, 1.33, 24.3], [5.13, 3.35, 24.66], [2.38, 3.45, 24.23], [0.56, 0.94, 43.85], [1.8, 1.19, 43.03], [2.57, 2.58, 42.78], [2.56, 0.11, 42.11], [2.39, 8.68, 41.57], [0.91, 3.36, 40.98], [3.46, 3.42, 40.4], [4.95, 8.69, 39.81], [0.07, 0.14, 39.31], [0.05, 2.65, 38.57], [4.91, 1.14, 38.07], [3.41, 0.87, 37.55], [0.85, 0.87, 36.87], [2.36, 1.14, 36.35], [2.61, 2.65, 35.85], [2.6, 0.13, 35.11], [2.36, 8.69, 34.61], [0.85, 3.39, 34.09], [3.41, 3.39, 33.41], [4.91, 8.69, 32.89], [0.05, 0.13, 32.4], [0.05, 2.65, 31.66], [4.91, 1.14, 31.16], [3.42, 0.93, 30.59], [0.85, 0.77, 29.99], [2.32, 1.1, 29.41], [2.32, 2.64, 28.92], [2.63, 0.13, 28.16], [2.65, 8.68, 27.61], [1.04, 3.9, 27.0], [3.63, 3.25, 26.75], [0.07, 9.0, 25.97], [5.0, 0.5, 25.91], [0.56, 5.97, 43.85], [1.8, 6.23, 43.03], [2.57, 7.62, 42.78], [2.56, 5.15, 42.11], [2.39, 3.64, 41.57], [0.91, 8.39, 40.98], [3.46, 8.46, 40.4], [4.95, 3.66, 39.81], [0.07, 5.17, 39.31], [0.05, 7.69, 38.57], [4.91, 6.17, 38.07], [3.41, 5.91, 37.55], [0.85, 5.91, 36.87], [2.36, 6.17, 36.35], [2.61, 7.69, 35.85], [2.6, 5.17, 35.11], [2.36, 3.66, 34.61], [0.85, 8.43, 34.09], [3.41, 8.43, 33.41], [4.91, 3.65, 32.89], [0.05, 5.17, 32.4], [0.05, 7.69, 31.66], [4.91, 6.17, 31.16], [3.37, 6.05, 30.7], [0.84, 5.86, 29.96], [2.35, 6.21, 29.47], [2.39, 7.7, 28.87], [2.83, 5.16, 28.35], [2.44, 3.73, 27.75], [1.53, 8.49, 26.46], [4.07, 8.32, 26.94], [4.84, 4.14, 26.11], [4.38, 5.56, 25.61]], "largest_force_eV_per_A": 0.056}, "notes_on_the_results": {"warnings": ["Alone, the slab of SiO₂ has rearranged, moving an atom of O by 2.7 Å. Its bare levels are that slab's, and the work is measured against it.", "The joined cell is the search's own, and wasn't started again from the lower bare film, so it may not be the lowest. A lower one would have a higher work, and could have another line-up and dipole.", "The comparison with measurements had each search's own bare slabs and joined cell, so it doesn't test a work that is found this way."]}, "run_times": ["structure search with the learned potential PET-MAD and D3 (146 atoms): 362 s on 16 vCPUs (Intel Xeon).", "r²SCAN+rVV10 potentials and edges of a bulk crystal in our DFT code, 2 runs (6 to 20 atoms): 6 to 9 s each on 16 vCPUs (AMD EPYC).", "HSE06 band edges of a bulk crystal in our DFT code, 2 runs (6 to 20 atoms): 8 to 14 s each on 16 vCPUs (AMD EPYC).", "r²SCAN+rVV10 relaxation of a slab in our DFT code, 3 runs (66 to 146 atoms): 55 to 506 s each on 16 vCPUs (Intel Xeon).", "r²SCAN+rVV10 single point of a slab in our DFT code, 3 runs (66 to 146 atoms): 22 to 63 s each on 16 vCPUs (AMD EPYC, Intel Xeon).", "r²SCAN+rVV10 relaxation of the film that starts from the table's slab in our DFT code (66 atoms): 127 s on 16 vCPUs (Intel Xeon).", "r²SCAN+rVV10 single point of the film that starts from the table's slab in our DFT code (66 atoms): 26 s on 16 vCPUs (Intel Xeon).", "HSE06 band edges of LaBO₃, at listed points and over the zone, in our DFT code (20 atoms): 20 s on 16 vCPUs (AMD EPYC).", "HSE06 band edges of SiO₂, at listed points and over the zone, in our DFT code (6 atoms): 9 s on 16 vCPUs (AMD EPYC)."]}